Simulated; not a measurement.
{"series": "Paramagnetic interstitials in wurtzite AlN, at the charge +1", "what_changes": "what is there (a small v is a vacancy)", "about": "These values are gathered from the members' own records, and the series may have further members that aren't given here. A pair of members is compared in the methods that have both. The methods disagree on it if two put it in opposite orders, each by more than any stated margin, and it's otherwise too close to tell if one is within that margin. Signs are counted likewise. A percentage is null where the mean size is within the margin. Agreement between methods doesn't show that they're right.", "quantities": [{"quantity": "the principal hyperfine coupling of ²⁷Al, for the shell and along the axis where it's largest in HSE06, in MHz", "methods_and_checks": ["These are calculated by DFT in VASP, in HSE06, a dielectric-dependent PBE0, r²SCAN and PBEsol, all at HSE06's static structure, with no spin–orbit coupling. Even in the hybrids, a small isotropic part can be off by tens of per cent or more for that reason, as each record's tests on radicals show. Each cell has one k-point. For the same spin density a coupling goes as 1/S. Against measured couplings, HSE06's median error in size was 7% for nuclei other than transition-metal guests' own, which passed our check, and 39% for those, which missed it: d³ and d⁵ ions were too small, and the d⁷ and d⁸ ions of Co, Ni and Cu too large."], "members": [{"member": "C_i, S = 1/2", "HSE06": 160.0, "DD-PBE0": 161.0, "r²SCAN": 165.0, "PBEsol": 163.0}, {"member": "N_i, S = 1", "HSE06": 32.5, "DD-PBE0": 33.0, "r²SCAN": 33.3, "PBEsol": 36.2}], "agreement": {"margin": 1.0, "all methods": {"on_each_member's_sign": {"agree": 2, "disagree": 0}, "on_each_pair's_order": {"agree": 1, "disagree": 0}}, "DD-PBE0 against HSE06": {"on_each_member's_sign": {"agree": 2, "disagree": 0}, "on_each_pair's_order": {"agree": 1, "disagree": 0}, "mean_difference": 0.75, "mean_absolute_difference_as_percent_of_the_mean_size": 0.8, "mean_absolute_difference_in_changes_between_members_as_percent_of_their_mean_size": 0.4}, "r²SCAN against HSE06": {"on_each_member's_sign": {"agree": 2, "disagree": 0}, "on_each_pair's_order": {"agree": 1, "disagree": 0}, "mean_difference": 2.9, "mean_absolute_difference_as_percent_of_the_mean_size": 3.0, "mean_absolute_difference_in_changes_between_members_as_percent_of_their_mean_size": 3.3}, "PBEsol against HSE06": {"on_each_member's_sign": {"agree": 2, "disagree": 0}, "on_each_pair's_order": {"agree": 1, "disagree": 0}, "mean_difference": 3.35, "mean_absolute_difference_as_percent_of_the_mean_size": 3.5, "mean_absolute_difference_in_changes_between_members_as_percent_of_their_mean_size": 0.5}}}, {"quantity": "the principal hyperfine coupling of ¹⁴N, for the shell and along the axis where it's largest in HSE06, in MHz", "methods_and_checks": ["These are calculated by DFT in VASP, in HSE06, a dielectric-dependent PBE0, r²SCAN and PBEsol, all at HSE06's static structure, with no spin–orbit coupling. Even in the hybrids, a small isotropic part can be off by tens of per cent or more for that reason, as each record's tests on radicals show. Each cell has one k-point. For the same spin density a coupling goes as 1/S. Against measured couplings, HSE06's median error in size was 7% for nuclei other than transition-metal guests' own, which passed our check, and 39% for those, which missed it: d³ and d⁵ ions were too small, and the d⁷ and d⁸ ions of Co, Ni and Cu too large."], "members": [{"member": "C_i, S = 1/2", "HSE06": 63.7, "DD-PBE0": 62.9, "r²SCAN": 73.0, "PBEsol": 49.8}, {"member": "N_i, S = 1", "HSE06": 35.6, "DD-PBE0": 34.8, "PBEsol": 26.0}]}]}